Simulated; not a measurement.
{"material": "R-3c Ga₂O₃(01-12) on Pna2₁ ZnGeN₂(010)", "family": "junctions of semiconductors and insulators", "design": {"substrate": "ZnGeN2", "film": "Ga2O3 R-3c", "fit": 1}, "method": "One abrupt interface between two stoichiometric slabs in vacuum, at 0 K, with the film strained to the substrate. Each crystal was relaxed beforehand in r²SCAN+rVV10 in VASP. The learned potential PET-MAD ranked its faces and endings, and with D3 chose the arrangement, and but for a ferromagnet set the film's thinning and inner displacements and each slab's far face, which DFT holds as they are. r²SCAN+rVV10 in our DFT code (PAW, 480 eV, dipole correction) relaxed up to 6 Å on each side of the interface, and the same atoms of each slab alone, for up to three pairs of endings. The values are those of the pair with the highest work of separation less what its two cuts cost in the potential. Band edges are those of the unstrained bulk crystals in HSE06, plus any spin–orbit shift from r²SCAN in VASP, lined up by the atoms' potentials in each slab's middle, and followed to the interface along any field there.", "check_against_measurements": {"summary": "The valence offsets were compared with published measurements on 103 pairs, whatever face was measured, and the conduction offsets on 40, many of them derived from measured gaps. They were 0.91 and 0.93 eV off (root mean square). Half of the valence offsets were within 0.38 eV, but 19 missed by over 1 eV, and the worst by 3.9 eV. Sorted afterwards, those with a face that is said to be made neutral by a partly filled plane, or with a warning of a field, did no better than predicting no change, and those with a gap of over 6 eV were about 1.2 eV off. The work and the dipole are unchecked. About a fifth of the library was added after this comparison: most of its magnets, ordered alloys and semimetals, every crystal of over 24 atoms, and those with Pr, Nd or a noble gas.", "properties": {"valence offset": {"bar": "missed, with a mean error in a change of 0.92 eV, against a bar of 0.35 and 1.76 for predicting no change", "least_change_taken_as_resolved": "0.95 eV"}, "conduction offset": {"bar": "missed, with a mean error in a change of 0.70 eV, against a bar of 0.35 and 1.42 for predicting no change", "least_change_taken_as_resolved": "0.95 eV"}}}, "known_limit": "Where a line on other endings gives only their values, their warnings weren't printed. Such an ending may have a field, charge in its bands, next to no gap or rearranged atoms, as about half of those in a test of junctions did. Our DFT code often warns that a k-mesh, which is shifted off Γ, lacks the crystal's symmetry. For 107 bulk crystals with that warning, the HSE06 gaps were within 0.1 eV of VASP's. Its effect on the slabs is untested.", "warnings": ["Nothing tests whether the two crystals would react, or whether this interface could be grown. Other faces, endings or oxygen contents can give very different values."], "substrate": {"formula": "ZnGeN2", "space_group": "Pna2_1", "lattice_lengths_A": [5.439, 6.42, 5.182], "face": "(010)", "cells_in_the_ending": 1, "outer_planes_before_relaxing": "ZnGeN₂, ZnGeN₂ at 1.7 Å", "hse06_gap_eV": 3.26, "spin_orbit_coupling_included": true, "bare_ionisation_energy_eV": 6.92, "bare_electron_affinity_eV": 3.66}, "film": {"formula": "Ga2O3", "space_group": "R-3c", "lattice_lengths_A": [4.985, 4.985, 13.421], "face": "(01-12)", "cells_in_the_ending": 1, "outer_planes_before_relaxing": "O₂, Ga₂ at 0.3 Å, O₂ at 1.1 Å, Ga₂ at 1.9 Å", "hse06_gap_eV": 4.63, "spin_orbit_coupling_included": true, "bare_ionisation_energy_eV": 8.15, "bare_electron_affinity_eV": 3.52}, "fit": "1 cell of Ga₂O₃(01-12) on 1 of ZnGeN₂(010), with [2-1-10] along [001], in 28.2 Å² and 98 atoms; the film is strained by +3.9% and +2.2% in the plane and −2.9% along its normal", "values": {"valence_offset_eV": -1.59, "conduction_offset_eV": -0.22, "work_of_separation_J_per_m2": 3.05, "shortest_distance_across_A": 1.83, "interface_dipole_eV": -0.37, "alignment": "staggered (type II), with the lower conduction edge in Ga₂O₃ and the higher valence edge in ZnGeN₂"}, "standard_errors": {"work_of_separation_J_per_m2": 0.05, "valence_offset_eV": 0.08, "conduction_offset_eV": 0.08, "interface_dipole_eV": 0.06, "shortest_distance_across_A": 0.01}, "definitions": {"valence_offset_eV": "The film's valence edge less the substrate's.", "conduction_offset_eV": "The film's conduction edge less the substrate's.", "work_of_separation_J_per_m2": "The energy to part the interface into two relaxed slabs, with the film still strained.", "shortest_distance_across_A": "The shortest distance between an atom of the substrate and one of the film.", "interface_dipole_eV": "How far joining raises the film's levels against the substrate's, from where a common vacuum level puts them.", "standard_errors": "Rough allowances for tied endings, a field in a slab or charge in r²SCAN's bands. They aren't statistical, and leave out the method's own error."}, "search": ["the learned potential PET-MAD, with D3's dispersion, relaxed 32 placings of 2 pairs of endings, and has a work of separation of 3.00 J/m² for this one", "ZnGeN₂ ends, before relaxing and in one cell of its face, in ZnGeN₂, ZnGeN₂ at 1.7 Å", "Ga₂O₃ ends, before relaxing and in one cell of its face, in O₂, Ga₂ at 0.3 Å, O₂ at 1.1 Å, Ga₂ at 1.9 Å"], "other_endings": ["in the same DFT with ZnGeN₂ ending in another arrangement of the same planes, which ranks 0.05 J/m² behind: valence offset −1.44 eV, conduction offset −0.07 eV, dipole −0.25 eV and work of separation 2.95 J/m²", "another pair of endings ties with the first, in this ranking or in the potential's alone, so its values could have come first"], "bonding": "shortest distance across 1.83 Å (O–Ge, the film's atom first); contacts within 1.17 times their covalent radii and 0.7 Å of both atoms' shortest: O–Ge 3.5 per nm² at 1.83 Å, Ga–N 7.1 per nm² at 1.92–2.02 Å, O–Zn 3.5 per nm² at 1.99 Å", "structure": {"cell_A": [[5.182, 0.0, 0.0], [0.0, 5.439, 0.0], [0.0, 0.0, 50.4]], "symbols": "N Zn Ge N N Ge Zn N N Zn Ge N N Ge Zn N N Zn Ge N N Ge Zn N N Zn Ge N N Ge Zn N N Zn Ge N N Ge Zn N N Zn Ge N N Ge Zn N O O Ga Ga O O Ga Ga O O O O Ga Ga O O Ga Ga O O O O Ga Ga O O Ga Ga O O O O Ga Ga O O Ga Ga O O O O Ga Ga O O Ga Ga O O", "substrate_atoms": 48, "positions_from_the_learned_potential_A": [[0.71, 3.04, 7.45], [5.07, 4.74, 7.77], [2.37, 3.3, 7.86], [3.16, 4.91, 7.7], [3.17, 2.18, 9.08], [2.58, 0.43, 9.18], [5.18, 2.22, 9.13], [0.72, 0.35, 9.29], [3.31, 5.09, 10.71], [2.59, 3.19, 10.84], [5.18, 5.02, 10.82], [0.55, 3.24, 10.89], [0.56, 0.53, 12.31], [5.18, 2.3, 12.41], [2.6, 0.45, 12.41], [3.32, 2.36, 12.5], [0.73, 3.08, 13.92], [0.0, 4.99, 14.01], [2.59, 3.14, 14.01], [3.15, 4.91, 14.11], [3.15, 2.19, 15.52], [2.59, 0.42, 15.62], [0.0, 2.27, 15.62], [0.73, 0.36, 15.71], [3.32, 5.08, 17.13], [2.6, 3.17, 17.22], [5.18, 5.02, 17.22], [0.56, 3.25, 17.32], [0.56, 0.53, 18.73], [5.18, 2.3, 18.83], [2.6, 0.45, 18.83], [3.32, 2.36, 18.92], [0.73, 3.08, 20.34], [0.0, 4.98, 20.42], [2.59, 3.14, 20.43], [3.15, 4.91, 20.51], [3.15, 2.19, 21.93], [2.59, 0.42, 22.01], [0.0, 2.24, 22.03], [0.73, 0.35, 22.12], [3.32, 5.09, 23.52], [2.62, 3.2, 23.65], [5.17, 4.98, 23.62], [0.61, 3.24, 23.71], [0.5, 0.48, 25.11], [0.02, 2.27, 25.17], [2.6, 0.57, 25.17], [3.4, 2.43, 25.29], [1.07, 2.19, 42.95], [2.2, 4.91, 42.94], [2.67, 1.29, 42.51], [0.6, 4.01, 42.51], [4.57, 5.39, 42.0], [3.88, 2.67, 42.0], [0.25, 1.53, 41.23], [3.02, 4.24, 41.23], [2.08, 0.79, 40.76], [1.18, 3.51, 40.76], [3.74, 4.41, 39.46], [4.71, 1.69, 39.46], [0.35, 3.68, 39.07], [2.92, 0.97, 39.07], [1.91, 2.44, 38.36], [1.35, 5.16, 38.36], [2.94, 3.92, 37.64], [0.33, 1.2, 37.64], [4.74, 3.18, 37.3], [3.71, 0.46, 37.3], [1.12, 1.37, 35.9], [2.15, 4.09, 35.9], [2.92, 0.64, 35.55], [0.34, 3.36, 35.55], [4.5, 4.83, 34.84], [3.94, 2.11, 34.83], [0.35, 0.87, 34.11], [2.92, 3.59, 34.11], [2.15, 0.13, 33.77], [1.12, 2.85, 33.77], [3.71, 3.76, 32.37], [4.74, 1.04, 32.37], [0.33, 3.02, 32.03], [2.93, 0.31, 32.03], [1.91, 1.77, 31.3], [1.36, 4.5, 31.29], [2.93, 3.26, 30.59], [0.34, 0.55, 30.6], [4.73, 2.52, 30.25], [3.73, 5.24, 30.24], [1.14, 0.73, 28.83], [2.15, 3.38, 28.85], [2.97, 0.05, 28.53], [0.33, 2.67, 28.52], [4.51, 4.17, 27.77], [4.02, 1.45, 27.79], [0.41, 0.11, 27.09], [2.9, 3.06, 27.03], [2.26, 4.95, 26.81], [1.02, 2.44, 26.68]], "relaxed_positions_A": [[0.71, 3.04, 7.45], [5.07, 4.74, 7.77], [2.37, 3.3, 7.86], [3.16, 4.91, 7.7], [3.17, 2.18, 9.08], [2.58, 0.43, 9.18], [5.18, 2.22, 9.13], [0.72, 0.35, 9.29], [3.31, 5.09, 10.71], [2.59, 3.19, 10.84], [5.18, 5.02, 10.82], [0.55, 3.24, 10.89], [0.56, 0.53, 12.31], [5.18, 2.3, 12.41], [2.6, 0.45, 12.41], [3.32, 2.36, 12.5], [0.73, 3.08, 13.92], [0.0, 4.99, 14.01], [2.59, 3.14, 14.01], [3.15, 4.91, 14.11], [3.15, 2.19, 15.52], [2.59, 0.42, 15.62], [0.0, 2.27, 15.62], [0.73, 0.36, 15.71], [3.32, 5.08, 17.13], [2.6, 3.17, 17.22], [5.18, 5.02, 17.22], [0.56, 3.25, 17.32], [0.56, 0.53, 18.73], [5.18, 2.3, 18.83], [2.6, 0.45, 18.83], [3.32, 2.36, 18.92], [0.73, 3.08, 20.34], [0.0, 4.98, 20.42], [2.59, 3.14, 20.43], [3.15, 4.91, 20.52], [3.16, 2.19, 21.93], [2.59, 0.42, 22.02], [0.0, 2.25, 22.03], [0.73, 0.35, 22.13], [3.32, 5.09, 23.52], [2.63, 3.19, 23.66], [5.17, 4.98, 23.62], [0.61, 3.24, 23.73], [0.5, 0.48, 25.11], [0.02, 2.27, 25.18], [2.6, 0.57, 25.17], [3.4, 2.43, 25.3], [1.06, 2.18, 42.95], [2.19, 4.9, 42.95], [2.66, 1.29, 42.52], [0.6, 4.0, 42.52], [4.57, 5.38, 42.0], [3.88, 2.66, 42.0], [0.24, 1.52, 41.23], [3.02, 4.24, 41.23], [2.08, 0.79, 40.77], [1.18, 3.51, 40.77], [3.73, 4.41, 39.46], [4.71, 1.69, 39.46], [0.34, 3.68, 39.08], [2.91, 0.96, 39.08], [1.91, 2.44, 38.37], [1.35, 5.16, 38.37], [2.93, 3.91, 37.65], [0.33, 1.19, 37.65], [4.73, 3.18, 37.3], [3.71, 0.46, 37.3], [1.12, 1.37, 35.91], [2.14, 4.09, 35.91], [2.92, 0.63, 35.56], [0.34, 3.35, 35.56], [4.5, 4.83, 34.84], [3.94, 2.11, 34.84], [0.34, 0.86, 34.12], [2.92, 3.58, 34.12], [2.14, 0.13, 33.77], [1.12, 2.85, 33.77], [3.71, 3.76, 32.38], [4.74, 1.04, 32.38], [0.33, 3.02, 32.03], [2.93, 0.3, 32.03], [1.91, 1.77, 31.32], [1.35, 4.5, 31.31], [2.93, 3.25, 30.59], [0.34, 0.54, 30.6], [4.73, 2.52, 30.27], [3.72, 5.24, 30.25], [1.14, 0.73, 28.85], [2.14, 3.38, 28.86], [2.97, 0.05, 28.54], [0.32, 2.67, 28.53], [4.51, 4.17, 27.79], [4.01, 1.46, 27.8], [0.41, 0.11, 27.1], [2.9, 3.06, 27.04], [2.26, 4.95, 26.82], [1.01, 2.43, 26.7]], "largest_force_eV_per_A": 0.073}, "notes_on_the_results": {"warnings": ["Alone, the slab of Ga₂O₃ carries a field, by which its bare levels were moved 0.16 eV."]}, "run_times": ["structure search with the learned potential PET-MAD and D3 (98 atoms): 351 s on 16 vCPUs (AMD EPYC).", "r²SCAN+rVV10 potentials and edges of a bulk crystal in our DFT code, 2 runs (10 to 16 atoms): 5 to 10 s each on 16 vCPUs (AMD EPYC).", "HSE06 band edges of a bulk crystal in our DFT code, 2 runs (10 to 16 atoms): 7 to 16 s each on 16 vCPUs (AMD EPYC).", "r²SCAN+rVV10 relaxation of a slab in our DFT code, 5 runs (48 to 98 atoms): 34 to 351 s each on 16 vCPUs (AMD EPYC, Intel Xeon).", "r²SCAN+rVV10 single point of a slab in our DFT code, 5 runs (48 to 98 atoms): 15 to 101 s each on 16 vCPUs (AMD EPYC, Intel Xeon)."]}